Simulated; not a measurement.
{"formula": "PdPt7Si2", "space_group": "I4/mmm", "property": "Bader charges", "method": {"name": "r²SCAN, with Bader's analysis of the density", "program": "our DFT code", "known_error": "In our tests on over 100 crystals, our DFT code's and VASP's mean charges of an element differed by 0.01 e in the median, and by about 0.3 e at most, in perchlorates, where our DFT code's match a calculation with all the electrons."}, "notes": ["Sites are numbered by element in the order of the structure's list, and are given only where an element's atoms differ by 0.05 e or more.", "A Bader charge is not an oxidation state: in a salt it's usually smaller, and in an alloy it also counts how the atoms share the space.", "Our own script averages the atoms' charges, and gives any maximum of the density on a bond between two like atoms of a non-metal or metalloid to those atoms.", "Electrons between the atoms, as in an electride, count as an atom's unless the density has a maximum there.", "The values leave out spin–orbit coupling."], "values": {"mean_charges_e": {"Pd": 0.17, "Pt": -0.53, "Si": 1.77}, "charges_of_unlike_sites_e": {"Pt1": -0.19, "Pt2": -0.74, "Pt3": -0.51}, "mean_basin_volumes_Å3": {"Pd": 14.2, "Pt": 17.9, "Si": 6.9}}, "structure": {"cell": {"a": 3.943, "c": 19.759}, "sites": [["Pd", "2a", 0, 0, 0], ["Pt", "2b", 0, 0, 0.5], ["Pt", "4d", 0, 0.5, 0.25], ["Pt", "8g", 0, 0.5, 0.1045], ["Si", "4e", 0, 0, 0.3249]], "relaxed_in": "r²SCAN", "starting_structure": "a guess, made by putting other elements into another crystal's structure, and relaxing or resizing it with learned potentials"}, "ground_state": {"method": "r²SCAN", "program": "our DFT code", "energy_above_hull_meV_per_atom": 0, "magnetic_order": "none"}, "run_times": {"this_property": ["Our DFT code, r²SCAN single point with Bader charges (10 atoms, 675 k-points): 42 s on 4 vCPUs (AMD EPYC)."]}}